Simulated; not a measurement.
{"what": "One Kr atom of 25 eV hits Si₀.₅Ge₀.₅(100)-(2×1), with one Cl on each dimer atom, along the normal, as an ion from a plasma would", "aimed_at": "a point 0.1 Å from the highest Si atom", "series": "Other records change one of the energy, the projectile, the angle, the aim and the surface.", "method": "Born–Oppenheimer dynamics on r²SCAN forces from plane-wave PAW DFT in VASP, at a cutoff of 400 eV, with the PAW files Si_GW, Ge_d, H_GW, Cl_h and Kr_GW, the Γ point, Gaussian smearing of 0.08 eV and no dipole correction. Our script moved the atoms by velocity Verlet, with a varying time step. The slab was relaxed in r²SCAN, to forces of 0.04 eV/Å, and starts at rest, with no thermal or zero-point motion. The Kr arrives as a neutral atom with 25 eV far from the surface, and stands for an ion that has been neutralised on its way in. The atoms at the slab's back are on weak springs, with friction and a mass of at least 16 daltons, so that they take up the shock as a deep solid would. Atoms over 6.3 Å to the side of the first contact have a weaker friction, which takes up what would have spread sideways, unless the projectile has touched them or they're off their sites. Spin-polarised states are tried as atoms come loose. They're also tried every 70 steps while a bond is broken. If a trial's state is lower, and the atom or group that gains the moment is loose, that gets the difference back as motion, having been pulled back by too high a state. Otherwise the difference is lost. Whatever comes clear of the slab is taken out of the cell, and its energy is corrected for the rest of its way by calculating it and the slab apart. The run ends 60 fs after the last atom had 1 eV or was on its way out, or at a limit of time or steps. It goes on for up to 510 fs after the hardest collision while a halogen, or a projectile heavier than He, is driven in and most of the energy is potential, since it may then rebound. If a bond has changed, an atom other than H is over 2 Å from its place, or the slab has gained or lost an atom, it's then relaxed with its back held, which is a sudden quench.", "surface": "The slab was cut from the bulk crystal, with 7 atomic layers and an H-capped back. The lowest 2 layers and their H are held. The alloy is one random arrangement, with each layer half Ge and every dimer Si–Ge, whereas Ge gathers at a real face. For this impact it was repeated sideways, to 2 times the area. The cell is Ge₅₆Si₅₆Cl₁₆H₃₂, over 245 Å², and 11.2 Å thick. Here only 64 atoms count as its back, and the rest are free.", "known_errors": "This is one trajectory, and no yield or mean. The first collision changes smoothly with the aim and the energy, but what leaves and what damage stays can change wholly with a shift of a few tenths of an Å, as a real surface's vibrations would bring. The surface is undamaged, where one under a plasma is soon disordered. The electrons stay in their ground state, so an ion's neutralisation energy and any heating of the electrons are left out. Along the part of its path that lies no more than 1 Å outside the slab, Lindhard and Scharff's formula puts the projectile's loss to them at 0.7 eV (3% of its energy), which is only a rough guide for so slow an atom. The usual cells' sizes and frictions were tested with the learned potential NEP89 and a ZBL repulsion, on 780 impacts of Ar at 25 to 75 eV on 13 surfaces, against cells of about 800 to 1,500 atoms, which for the amorphous ones were wider but no deeper. The projectile's fate was the same in 97%, and the energy that it kept differed by a mean 0.4% of the impact's. Where either cell lost an atom off its top, both lost as many in about 70%. The counts of broken bonds differed by 28% of their mean. This sort of impact hasn't been checked against measurements.", "depths": "Depths count down from the host's top, which is the highest atom of its own elements in the slab at rest, outside any loose molecule, and are negative above that. Bonds are judged by distance.", "first_atoms_near_the_line_of_flight_in_r²SCAN": [{"atom": "Cl", "depth_Å": -1.93, "off_the_line_by_Å": 0.64, "bonded_to": "1 Si", "its_shortest_bond_Å": 2.05, "Bader_charge_e": -0.73}, {"atom": "Si", "depth_Å": 0.0, "off_the_line_by_Å": 0.1, "bonded_to": "3 Ge and 1 Cl", "its_shortest_bond_Å": 2.05, "Bader_charge_e": 1.03}, {"atom": "Ge", "depth_Å": 1.22, "off_the_line_by_Å": 1.94, "bonded_to": "3 Ge and 1 Si", "its_shortest_bond_Å": 2.37, "Bader_charge_e": -0.12}, {"atom": "Ge", "depth_Å": 4.16, "off_the_line_by_Å": 1.29, "bonded_to": "1 Ge and 3 Si", "its_shortest_bond_Å": 2.37, "Bader_charge_e": -0.37}], "outcome_in_r²SCAN": "The Kr is reflected, and keeps 1.10 eV (4.4% of its energy). Nothing else leaves within 546 fs. Once relaxed, atoms of the slab that have moved by over 1 Å: 1 Ge and 1 Cl (the deepest began 4.2 Å beneath the host's top). The furthest move is 9.02 Å. Bonds between its remaining atoms that are broken: 1 Si–Cl and 1 Ge–Si. New ones: 1 Si–Cl and 1 Ge–Cl (2.14 to 2.24 Å).", "the_trajectory_in_r²SCAN": {"fs": 546, "steps": 209, "the_projectile's_greatest_depth_Å": -0.58, "its_closest_approaches_Å": {"Cl": 1.9, "Ge": 2.42, "Si": 2.5}, "falls_to_a_lower_electronic_state": ["0.10 eV at 346 fs"], "what_came_clear": [{"what": "Kr", "through": "the top", "clear_after_fs": 346, "kinetic_energy_far_away_eV": 1.1, "degrees_from_the_normal": 12, "turned_by_degrees": 168, "cost_of_the_rest_of_its_way_when_taken_out_eV": 0.06}], "greatest_kinetic_energy_of_one_of_the_slab's_atoms_eV": {"Si": {"in_the_trajectory": 2.71, "from_a_head-on_collision_of_two_free_atoms": 18.8}, "Ge": {"in_the_trajectory": 1.86, "from_a_head-on_collision_of_two_free_atoms": 24.87}, "Cl": {"in_the_trajectory": 13.83, "from_a_head-on_collision_of_two_free_atoms": 20.89}}, "where_the_energy_is_at_the_end_eV": {"the_motion_of_all_that_left": 1.1, "the_motion_of_all_that_stayed": 4.98, "potential_energy": 11.05, "taken_up_by_friction": 7.85, "lost_in_changes_of_electronic_state": 0.1, "lost_by_the_total's_error": -0.08}, "some_steps": {"columns": ["fs", "the projectile's depth, Å", "its kinetic energy, eV", "its nearest atom, Å", "the slab's kinetic energy, eV", "the potential energy, eV"], "rows": [[1.3, -5.69, 25.02, "Cl 3.81", 0.0, -0.02], [9.8, -5.04, 24.96, "Cl 3.17", 0.0, 0.06], [18.5, -4.39, 24.08, "Cl 2.55", 0.02, 0.93], [27.5, -3.75, 19.03, "Cl 2.03", 0.81, 5.2], [33.7, -3.37, 12.48, "Cl 1.90", 4.26, 8.34], [40.4, -3.07, 7.69, "Cl 2.06", 10.48, 6.89], [57.8, -2.49, 5.47, "Cl 2.94", 16.06, 3.53], [76.2, -1.94, 4.34, "Cl 2.71", 13.5, 7.23], [132.5, -0.72, 0.75, "Si 2.57", 6.25, 17.79], [216.5, -1.1, 0.85, "Cl 3.17", 5.4, 16.29], [258.5, -1.71, 1.04, "Cl 3.23", 5.65, 15.0], [336.5, -2.96, 1.16, "Cl 4.13", 5.39, 13.96], [378.5, null, null, null, 7.02, 11.54], [546.4, null, null, null, 4.98, 11.05]]}}, "the_hardest_collision": {"about": "The step with the greatest force on the projectile, before anything had left. Its potential energy counts from the slab at rest and the projectile far away, and is a single point in each method on r²SCAN's structures. ", "fs": 33.7, "depth_Å": -3.37, "nearest_atom": "Cl", "distance_Å": 1.9, "r²SCAN_force_eV_per_Å": 21.9, "the_projectile's_kinetic_energy_eV": 12.48, "potential_energy_eV": {"r²SCAN": 8.33, "r²SCAN+rVV10": 8.21, "PBEsol": 7.74, "RPBE": 8.53}, "the_methods'_spread": "0.79 eV, which is 3% of the impact's energy"}, "afterwards": {"about": "The slab was relaxed in r²SCAN to forces of 0.04 eV/Å, which can leave a few tenths of an eV of strain. The lasting energy is that of this slab, and of each atom or group that was taken out, relaxed and at rest, over the untouched slab's and the free projectile's. The other methods' are single points on r²SCAN's structures. One k-point couples the damage to its periodic images, so each method's value includes +0.24 eV, by which a shifted 2×2 mesh changes r²SCAN's on the same structures.", "methods_on_its_sign": "they agree", "starting_places_with_no_like_atom_within_1_Å": "1 Ge and 1 Cl", "the_furthest_moves_of_over_1_Å": ["Cl from 0.37 -0.53 1.93 to 3.96 -4.66 -5.24"]}, "starting_structure": {"about": "36 atoms at and beneath the first contact, relaxed in r²SCAN. All places are in Cartesian Å, with x and y from the aim, and z from the host's top. The line of flight crosses x = y = 0 at z = 0.00.", "cell": [[11.067, 11.067, 0.0], [-11.067, 11.067, 0.0], [0.0, 0.0, 25.2]], "r²SCAN_gap_on_these_k-points_eV": 1.31, "atoms": ["Cl -2.38 -3.22 2.04", "Cl 3.17 2.33 2.00", "Cl 3.14 -3.38 2.00", "Cl -2.38 2.25 1.97", "Cl 0.37 -0.53 1.93", "Cl -5.09 -0.44 1.90", "Cl 5.98 -0.44 1.90", "Cl 0.40 5.07 1.85", "Si -0.09 -0.03 0.00", "Ge -2.89 -2.74 -0.01", "Si -4.61 -0.97 -0.02", "Ge 3.69 -3.89 -0.04", "Ge 2.67 2.81 -0.06", "Ge -1.83 1.71 -0.06", "Si 0.90 4.54 -0.07", "Ge 4.64 -1.97 -1.21", "Ge -3.81 -4.65 -1.21", "Ge 1.72 0.90 -1.22", "Si -0.87 3.56 -1.25", "Ge -0.99 -1.84 -1.28", "Si -3.68 0.78 -1.30", "Si 4.52 3.70 -1.30", "Si 1.86 -4.77 -1.32", "Si -5.11 2.24 -2.51", "Ge -2.31 4.99 -2.53", "Ge 3.15 -0.58 -2.55", "Si 0.45 -3.30 -2.58", "Si -2.37 -0.53 -2.77", "Ge 0.41 2.25 -2.78", "Si -0.93 -4.67 -3.93", "Ge 4.58 0.85 -3.93", "Si 1.79 -1.94 -4.02", "Si 1.82 3.63 -4.08", "Si -3.71 -1.90 -4.08", "Ge -0.99 0.83 -4.16", "Si 0.47 -0.55 -5.45"]}, "run_times": ["r²SCAN relaxation in VASP (160 atoms): 1,441 s on 32 vCPUs (AMD EPYC).", "single points of a free atom or molecule in VASP, in several spin states (r²SCAN) (1 atoms): 33 s on 16 vCPUs (AMD EPYC).", "a leg of a r²SCAN trajectory in VASP, 6 runs (161 atoms): 2,091 to 7,624 s each on 32 vCPUs (AMD EPYC, Intel Xeon).", "single points in VASP (r²SCAN, r²SCAN+rVV10, PBEsol, RPBE), 3 runs (160 to 161 atoms): 435 to 697 s each on 32 vCPUs (AMD EPYC, Intel Xeon).", "single points of a free atom or molecule in VASP, in several spin states (r²SCAN, r²SCAN+rVV10, PBEsol, RPBE) (1 atoms): 46 s on 16 vCPUs (AMD EPYC).", "r²SCAN relaxation in VASP, after an impact (160 atoms): 3,639 s on 32 vCPUs (AMD EPYC).", "single point in VASP (r²SCAN), 2 runs (160 atoms): 994 to 1,055 s each on 32 vCPUs (AMD EPYC, Intel Xeon).", "r²SCAN single point in VASP, with Bader's charges by critic2 (160 atoms): 455 s on 32 vCPUs (AMD EPYC)."]}